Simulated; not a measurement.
{"material": "C2/m Zn₂V₂O₇(110) on P6₃/mmc WS₂(0001)", "family": "junctions of semiconductors and insulators", "design": {"substrate": "WS2", "film": "Zn2V2O7", "fit": 1}, "method": "One abrupt interface between two stoichiometric slabs in vacuum, at 0 K, with the film strained to the substrate. Indices are on the axes of each space group's standard setting. Each crystal was relaxed beforehand in r²SCAN+rVV10 in VASP. The learned potential PET-MAD ranked its faces and endings, and with D3 chose the arrangement, and but for magnetic metals and some other magnets set the film's thinning and inner displacements and each slab's far face, which DFT holds as they are. r²SCAN+rVV10 in our DFT code (PAW, 480 eV, dipole correction) relaxed up to 6 Å on each side of the interface, and the same atoms of each slab alone, for up to three pairs of endings. The values are those of the pair with the highest work of separation less the cost of its two cuts, which is the potential's less what the bare slabs gain in DFT. Band edges are those of the unstrained bulk crystals in HSE06, plus any spin–orbit shift from r²SCAN in VASP, lined up by the atoms' potentials in each slab's middle, and followed to the interface along any field there.", "check_against_measurements": {"summary": "The valence offsets were compared with published measurements on 103 pairs, whatever face was measured, and the conduction offsets on 40, many of them derived from measured gaps. They were 0.91 and 0.93 eV off (root mean square). Half of the valence offsets were within 0.38 eV, but 19 missed by over 1 eV, and the worst by 3.9 eV. Sorted afterwards, those with a face that is said to be made neutral by a partly filled plane, or with a warning of a field, did no better than predicting no change, and those with a gap of over 6 eV were about 1.2 eV off. The work and the dipole are unchecked. About a fifth of the library was added after this comparison: most of its magnets, ordered alloys and semimetals, every crystal of over 24 atoms, and those with Pr, Nd or a noble gas.", "properties": {"valence offset": {"bar": "missed, with a mean error in a change of 0.92 eV, against a bar of 0.35 and 1.76 for predicting no change", "least_change_taken_as_resolved": "0.95 eV"}, "conduction offset": {"bar": "missed, with a mean error in a change of 0.70 eV, against a bar of 0.35 and 1.42 for predicting no change", "least_change_taken_as_resolved": "0.95 eV"}}}, "warnings": ["Nothing tests how far the two crystals would react in time, or whether this interface could be grown. Other faces, endings or oxygen contents can give very different values."], "substrate": {"formula": "WS2", "space_group": "P6_3/mmc", "lattice_lengths_A": [3.167, 3.167, 12.419], "face": "(0001)", "cells_in_the_ending": 1, "outer_planes_before_relaxing": "S, W at 1.6 Å", "on_the_relaxed_bare_face": "each element's outermost atom lies at a depth of 0.0 Å for S and 1.6 Å for W", "hse06_gap_eV": 1.5, "r2scan_rvv10_gap_without_spin_orbit_coupling_eV": 1.11, "spin_orbit_coupling_included": true, "bare_ionisation_energy_eV": 5.46, "bare_electron_affinity_eV": 3.95}, "film": {"formula": "Zn2V2O7", "space_group": "C2/m", "lattice_lengths_A": [6.448, 8.465, 4.968], "face": "(110)", "cells_in_the_ending": 1, "outer_planes_before_relaxing": "O₂, Zn at 0.6 Å, V at 0.9 Å, O₂ at 2.0 Å", "on_the_relaxed_bare_face": "each element's outermost atom lies at a depth of 0.0 Å for O, 0.7 Å for Zn and 0.9 Å for V", "note": "The lattice lengths are the unstrained crystal's, and the bare levels the strained film's.", "hse06_gap_eV": 3.45, "r2scan_rvv10_gap_without_spin_orbit_coupling_eV": 2.27, "spin_orbit_coupling_included": true, "bare_ionisation_energy_eV": 8.28, "bare_electron_affinity_eV": 4.83}, "fit": "3 cells of Zn₂V₂O₇(110) on 9 of WS₂(0001), with [1-10] along [1-100], in 78.2 Å² and 240 atoms; the film is strained by +3.5% and −3.7% in the plane and +0.7% along its normal", "values": {"valence_offset_eV": -2.72, "conduction_offset_eV": -0.77, "work_of_separation_J_per_m2": 0.27, "shortest_distance_across_A": 2.97, "interface_dipole_eV": 0.1, "alignment": "staggered (type II), with the lower conduction edge in Zn₂V₂O₇ and the higher valence edge in WS₂"}, "standard_errors": {}, "definitions": {"valence_offset_eV": "The film's valence edge less the substrate's.", "conduction_offset_eV": "The film's conduction edge less the substrate's.", "work_of_separation_J_per_m2": "The energy to part the interface into two relaxed slabs, with the film still strained.", "shortest_distance_across_A": "The shortest distance between an atom of the substrate and one of the film.", "interface_dipole_eV": "How far joining raises the film's levels against the substrate's, from where a common vacuum level puts them."}, "search": ["the learned potential PET-MAD, with D3's dispersion, relaxed 32 placings, and has a work of separation of 0.30 J/m² for this one", "WS₂ ends, before relaxing and in one cell of its face, in S, W at 1.6 Å", "Zn₂V₂O₇ ends, before relaxing and in one cell of its face, in O₂, Zn at 0.6 Å, V at 0.9 Å, O₂ at 2.0 Å"], "other_endings": [], "bonding": "shortest distance across 2.97 Å (O–S, the film's atom first); contacts within 1.17 times their covalent radii and 0.7 Å of both atoms' shortest: none", "structure": {"cell_A": [[0.0, 5.486, 0.0], [-14.253, -2.743, 0.0], [0.0, 0.0, 57.6]], "symbols": "S W S S W S S W S S W S S W S S W S S W S S W S S W S S W S S W S S W S S W S S W S S W S S W S S W S S W S S W S S W S S W S S W S S W S S W S S W S S W S S W S S W S S W S S W S S W S S W S S W S S W S S W S S W S O O Zn V O O O V Zn O O O O Zn V O O O V Zn O O O O Zn V O O O V Zn O O O O Zn V O O O V Zn O O O O Zn V O O O V Zn O O O O Zn V O O O V Zn O O O O Zn V O O O V Zn O O O O Zn V O O O V Zn O O O O Zn V O O O V Zn O O O O Zn V O O O V Zn O O O O Zn V O O O V Zn O O O O Zn V O O O V Zn O O", "substrate_atoms": 108, "positions_from_the_learned_potential_A": [[-11.08, 0.91, 6.78], [-12.67, 1.83, 8.34], [-11.09, 0.91, 9.91], [-12.67, 1.83, 12.96], [-11.09, 0.91, 14.52], [-12.67, 1.83, 16.08], [-11.09, 0.91, 19.17], [-12.67, 1.83, 20.73], [-11.09, 0.91, 22.29], [-12.66, 1.81, 25.32], [-11.08, 0.91, 26.9], [-12.69, 1.82, 28.43], [-7.92, 0.91, 6.78], [-9.5, 1.83, 8.34], [-7.92, 0.91, 9.91], [-9.5, 1.83, 12.96], [-7.92, 0.91, 14.52], [-9.5, 1.83, 16.08], [-7.92, 0.91, 19.17], [-9.5, 1.83, 20.73], [-7.92, 0.91, 22.29], [-9.49, 1.83, 25.35], [-7.92, 0.92, 26.93], [-9.51, 1.84, 28.48], [-9.5, 3.66, 6.78], [-11.09, -0.92, 8.34], [-9.5, 3.66, 9.91], [-11.09, -0.91, 12.96], [-9.5, -1.83, 14.52], [-11.09, -0.91, 16.08], [-9.5, -1.83, 19.17], [-11.09, -0.91, 20.73], [-9.5, -1.83, 22.29], [-11.07, -0.91, 25.33], [-9.5, -1.83, 26.91], [-11.11, -0.92, 28.46], [-4.75, 0.91, 6.78], [-6.34, 1.83, 8.34], [-4.75, 0.91, 9.91], [-6.33, 1.83, 12.96], [-4.75, 0.91, 14.52], [-6.33, 1.83, 16.08], [-4.75, 0.91, 19.17], [-6.33, 1.83, 20.73], [-4.75, 0.91, 22.29], [-6.33, 1.83, 25.38], [-4.75, 0.91, 26.94], [-6.34, 1.82, 28.49], [-6.33, 3.66, 6.78], [-7.92, -0.92, 8.34], [-6.33, 3.66, 9.91], [-7.92, -0.91, 12.96], [-6.33, 3.66, 14.52], [-7.92, -0.91, 16.08], [-6.33, 3.66, 19.17], [-7.92, -0.91, 20.73], [-6.33, 3.66, 22.29], [-7.91, -0.91, 25.37], [-6.34, 3.65, 26.94], [-7.93, -0.91, 28.49], [-1.58, 0.91, 6.78], [-3.17, 1.83, 8.34], [-1.58, 0.91, 9.91], [-3.17, 1.83, 12.96], [-1.58, 0.91, 14.52], [-3.17, 1.83, 16.08], [-1.58, 0.91, 19.17], [-3.17, 1.83, 20.73], [-1.58, 0.91, 22.29], [-3.19, 1.83, 25.36], [-1.58, 0.9, 26.89], [-3.14, 1.82, 28.48], [-3.17, 3.66, 6.78], [-4.75, 4.57, 8.34], [-3.17, 3.66, 9.91], [-4.75, 4.57, 12.96], [-3.17, 3.66, 14.52], [-4.75, 4.57, 16.08], [-3.17, 3.66, 19.17], [-4.75, 4.57, 20.73], [-3.17, 3.66, 22.29], [-4.76, 4.57, 25.38], [-3.16, 3.65, 26.92], [-4.74, 4.56, 28.51], [-12.67, -1.83, 6.78], [-0.0, 1.83, 8.34], [-12.67, -1.83, 9.91], [-0.0, 1.83, 12.96], [-12.67, -1.83, 14.52], [-0.0, 1.83, 16.08], [-12.67, -1.83, 19.17], [-0.0, 1.83, 20.73], [-12.67, -1.83, 22.29], [-0.0, 1.81, 25.31], [-12.67, -1.84, 26.87], [-14.24, -0.93, 28.43], [-14.25, 0.91, 6.78], [-1.58, 4.57, 8.34], [-14.25, 0.91, 9.91], [-1.58, 4.57, 12.96], [-0.0, 3.66, 14.52], [-1.58, 4.57, 16.08], [-0.0, 3.66, 19.17], [-1.58, 4.57, 20.73], [-0.0, 3.66, 22.29], [-1.6, 4.56, 25.33], [-14.25, 0.9, 26.86], [-1.55, 4.57, 28.44], [-9.34, -1.62, 50.82], [-6.77, 1.26, 50.67], [-7.8, 2.84, 50.13], [-5.81, 0.06, 49.94], [-6.76, -1.17, 49.18], [-4.96, 0.95, 48.67], [-8.34, 2.41, 48.28], [-9.09, 1.12, 47.47], [-7.19, 3.87, 47.15], [-8.02, 0.13, 46.63], [-5.73, 2.56, 46.58], [-8.13, 2.69, 45.68], [-5.79, -0.35, 45.57], [-6.67, 1.38, 45.14], [-4.74, 4.08, 44.75], [-5.5, 2.85, 43.86], [-8.78, -1.25, 43.57], [-7.31, 1.06, 43.28], [-8.07, -0.18, 42.38], [-6.15, 2.52, 41.99], [-7.02, -1.23, 41.57], [-4.7, 1.19, 41.43], [-7.15, 1.29, 40.64], [-4.82, 3.71, 40.5], [-5.7, -0.04, 40.08], [-8.53, 1.75, 39.69], [-4.54, 1.42, 38.79], [-7.81, 2.81, 38.5], [-6.34, -0.37, 38.21], [-7.1, 3.88, 37.32], [-5.18, 1.1, 36.93], [-6.05, 2.89, 36.46], [-8.45, -1.1, 36.37], [-6.1, -0.01, 35.45], [-8.56, 1.46, 35.43], [-4.68, 4.08, 34.96], [-7.5, 0.46, 34.58], [-8.25, -0.84, 33.77], [-6.91, 1.55, 33.35], [-5.11, 3.67, 32.92], [-6.04, 2.44, 32.14], [-8.8, -1.25, 31.92], [-5.07, 1.27, 31.37], [-7.24, 3.22, 31.22], [-4.59, -0.71, 50.82], [-2.02, 2.17, 50.67], [-3.05, 3.75, 50.13], [-1.06, 0.98, 49.94], [-2.01, -0.26, 49.18], [-0.21, 1.86, 48.67], [-3.59, 3.33, 48.28], [-4.34, 2.03, 47.47], [-2.44, 4.79, 47.15], [-3.27, 1.05, 46.63], [-0.98, 3.48, 46.58], [-3.38, 3.61, 45.68], [-1.04, 0.56, 45.57], [-1.92, 2.3, 45.14], [-14.24, 2.26, 44.75], [-0.75, 3.76, 43.86], [-4.03, -0.34, 43.57], [-2.56, 1.97, 43.28], [-3.32, 0.73, 42.38], [-1.39, 3.43, 41.99], [-2.27, -0.32, 41.57], [-14.2, -0.64, 41.43], [-2.4, 2.2, 40.64], [-0.07, 4.62, 40.5], [-0.95, 0.87, 40.08], [-3.78, 2.66, 39.69], [-14.04, -0.41, 38.79], [-3.06, 3.73, 38.5], [-1.59, 0.55, 38.21], [-2.35, 4.79, 37.32], [-0.43, 2.01, 36.93], [-1.29, 3.79, 36.48], [-3.7, -0.21, 36.36], [-1.34, 0.87, 35.47], [-3.82, 2.34, 35.47], [-14.16, 2.28, 34.94], [-2.76, 1.37, 34.61], [-3.5, 0.1, 33.77], [-2.15, 2.52, 33.44], [-0.35, 4.62, 32.88], [-1.32, 3.37, 32.16], [-4.08, -0.34, 31.94], [-0.36, 2.16, 31.42], [-2.55, 4.09, 31.26], [-14.1, -2.54, 50.82], [-11.52, 0.34, 50.67], [-12.55, 1.92, 50.13], [-10.56, -0.85, 49.94], [-11.51, -2.09, 49.18], [-9.71, 0.03, 48.67], [-13.09, 1.5, 48.28], [-13.84, 0.2, 47.47], [-11.94, 2.96, 47.15], [-12.77, -0.78, 46.63], [-10.48, 1.65, 46.58], [-12.88, 1.78, 45.68], [-10.54, -1.27, 45.57], [-11.42, 0.47, 45.14], [-9.49, 3.17, 44.75], [-10.25, 1.93, 43.86], [-13.53, -2.17, 43.57], [-12.06, 0.14, 43.28], [-12.82, -1.1, 42.38], [-10.9, 1.61, 41.99], [-11.77, -2.14, 41.57], [-9.45, 0.28, 41.43], [-11.9, 0.37, 40.64], [-9.57, 2.8, 40.5], [-10.45, -0.96, 40.08], [-13.28, 0.83, 39.69], [-9.29, 0.51, 38.79], [-12.57, 1.9, 38.5], [-11.1, -1.28, 38.21], [-11.86, 2.96, 37.32], [-9.93, 0.18, 36.93], [-10.79, 1.97, 36.46], [-13.2, -2.01, 36.37], [-10.83, -0.93, 35.44], [-13.32, 0.54, 35.41], [-9.41, 3.19, 34.94], [-12.24, -0.45, 34.58], [-12.98, -1.75, 33.77], [-11.64, 0.65, 33.35], [-9.81, 2.75, 32.89], [-10.77, 1.53, 32.12], [-13.55, -2.16, 31.94], [-9.82, 0.33, 31.35], [-11.97, 2.35, 31.24]], "relaxed_positions_A": [[-11.08, 0.91, 6.78], [-12.67, 1.83, 8.34], [-11.09, 0.91, 9.91], [-12.67, 1.83, 12.96], [-11.09, 0.91, 14.52], [-12.67, 1.83, 16.08], [-11.09, 0.91, 19.17], [-12.67, 1.83, 20.73], [-11.09, 0.91, 22.29], [-12.67, 1.82, 25.33], [-11.09, 0.91, 26.92], [-12.69, 1.82, 28.45], [-7.92, 0.91, 6.78], [-9.5, 1.83, 8.34], [-7.92, 0.91, 9.91], [-9.5, 1.83, 12.96], [-7.92, 0.91, 14.52], [-9.5, 1.83, 16.08], [-7.92, 0.91, 19.17], [-9.5, 1.83, 20.73], [-7.92, 0.91, 22.29], [-9.49, 1.83, 25.37], [-7.93, 0.92, 26.95], [-9.52, 1.84, 28.5], [-9.5, 3.66, 6.78], [-11.09, -0.92, 8.34], [-9.5, 3.66, 9.91], [-11.09, -0.91, 12.96], [-9.5, -1.83, 14.52], [-11.09, -0.91, 16.08], [-9.5, -1.83, 19.17], [-11.09, -0.91, 20.73], [-9.5, -1.83, 22.29], [-11.07, -0.91, 25.35], [-9.51, -1.83, 26.94], [-11.11, -0.92, 28.48], [-4.75, 0.91, 6.78], [-6.34, 1.83, 8.34], [-4.75, 0.91, 9.91], [-6.33, 1.83, 12.96], [-4.75, 0.91, 14.52], [-6.33, 1.83, 16.08], [-4.75, 0.91, 19.17], [-6.33, 1.83, 20.73], [-4.75, 0.91, 22.29], [-6.33, 1.83, 25.4], [-4.75, 0.92, 26.96], [-6.34, 1.82, 28.52], [-6.33, 3.66, 6.78], [-7.92, -0.92, 8.34], [-6.33, 3.66, 9.91], [-7.92, -0.91, 12.96], [-6.33, 3.66, 14.52], [-7.92, -0.91, 16.08], [-6.33, 3.66, 19.17], [-7.92, -0.91, 20.73], [-6.33, 3.66, 22.29], [-7.91, -0.91, 25.39], [-6.34, 3.66, 26.97], [-7.94, -0.91, 28.52], [-1.58, 0.91, 6.78], [-3.17, 1.83, 8.34], [-1.58, 0.91, 9.91], [-3.17, 1.83, 12.96], [-1.58, 0.91, 14.52], [-3.17, 1.83, 16.08], [-1.58, 0.91, 19.17], [-3.17, 1.83, 20.73], [-1.58, 0.91, 22.29], [-3.19, 1.83, 25.38], [-1.59, 0.91, 26.91], [-3.15, 1.82, 28.51], [-3.17, 3.66, 6.78], [-4.75, 4.57, 8.34], [-3.17, 3.66, 9.91], [-4.75, 4.57, 12.96], [-3.17, 3.66, 14.52], [-4.75, 4.57, 16.08], [-3.17, 3.66, 19.17], [-4.75, 4.57, 20.73], [-3.17, 3.66, 22.29], [-4.76, 4.57, 25.4], [-3.17, 3.65, 26.95], [-4.74, 4.57, 28.54], [-12.67, -1.83, 6.78], [-0.0, 1.83, 8.34], [-12.67, -1.83, 9.91], [0.0, 1.83, 12.96], [-12.67, -1.83, 14.52], [0.0, 1.83, 16.08], [-12.67, -1.83, 19.17], [0.0, 1.83, 20.73], [-12.67, -1.83, 22.29], [-0.01, 1.82, 25.33], [-12.67, -1.83, 26.89], [-14.24, -0.92, 28.45], [-14.25, 0.91, 6.78], [-1.58, 4.57, 8.34], [-14.25, 0.91, 9.91], [-1.58, 4.57, 12.96], [0.0, 3.66, 14.52], [-1.58, 4.57, 16.08], [0.0, 3.66, 19.17], [-1.58, 4.57, 20.73], [0.0, 3.66, 22.29], [-1.61, 4.57, 25.35], [-14.26, 0.91, 26.89], [-1.56, 4.57, 28.47], [-9.34, -1.62, 50.82], [-6.77, 1.26, 50.67], [-7.8, 2.83, 50.13], [-5.81, 0.06, 49.94], [-6.76, -1.18, 49.18], [-4.96, 0.94, 48.67], [-8.34, 2.41, 48.28], [-9.09, 1.11, 47.47], [-7.19, 3.87, 47.15], [-8.02, 0.13, 46.63], [-5.73, 2.56, 46.58], [-8.13, 2.69, 45.68], [-5.79, -0.35, 45.57], [-6.67, 1.38, 45.14], [-4.74, 4.08, 44.76], [-5.5, 2.84, 43.86], [-8.78, -1.25, 43.57], [-7.31, 1.05, 43.28], [-8.07, -0.19, 42.38], [-6.15, 2.52, 42.0], [-7.02, -1.23, 41.57], [-4.7, 1.19, 41.43], [-7.15, 1.29, 40.64], [-4.82, 3.71, 40.5], [-5.7, -0.04, 40.08], [-8.53, 1.74, 39.69], [-4.54, 1.42, 38.79], [-7.82, 2.81, 38.5], [-6.34, -0.37, 38.21], [-7.11, 3.88, 37.32], [-5.18, 1.09, 36.93], [-6.06, 2.86, 36.48], [-8.45, -1.11, 36.37], [-6.11, -0.05, 35.49], [-8.58, 1.45, 35.46], [-4.66, 4.09, 34.93], [-7.51, 0.47, 34.61], [-8.24, -0.81, 33.76], [-6.88, 1.58, 33.43], [-5.09, 3.68, 32.94], [-6.03, 2.44, 32.17], [-8.78, -1.25, 31.91], [-5.08, 1.25, 31.41], [-7.24, 3.19, 31.26], [-4.59, -0.71, 50.82], [-2.02, 2.17, 50.67], [-3.05, 3.75, 50.13], [-1.06, 0.98, 49.94], [-2.01, -0.26, 49.18], [-0.21, 1.86, 48.67], [-3.59, 3.33, 48.28], [-4.34, 2.03, 47.47], [-2.44, 4.79, 47.15], [-3.27, 1.04, 46.63], [-0.98, 3.47, 46.58], [-3.38, 3.6, 45.68], [-1.04, 0.56, 45.57], [-1.92, 2.29, 45.14], [-14.24, 2.25, 44.76], [-0.75, 3.76, 43.86], [-4.03, -0.34, 43.57], [-2.56, 1.97, 43.28], [-3.32, 0.73, 42.38], [-1.39, 3.43, 42.0], [-2.27, -0.32, 41.57], [-14.2, -0.64, 41.43], [-2.4, 2.2, 40.64], [-0.07, 4.62, 40.5], [-0.95, 0.87, 40.08], [-3.78, 2.66, 39.69], [-14.04, -0.41, 38.79], [-3.06, 3.72, 38.5], [-1.59, 0.54, 38.21], [-2.35, 4.79, 37.32], [-0.43, 2.01, 36.93], [-1.3, 3.76, 36.5], [-3.7, -0.2, 36.36], [-1.36, 0.84, 35.5], [-3.84, 2.35, 35.48], [-14.14, 2.29, 34.91], [-2.76, 1.38, 34.63], [-3.48, 0.12, 33.75], [-2.12, 2.53, 33.49], [-0.34, 4.62, 32.9], [-1.3, 3.36, 32.19], [-4.07, -0.34, 31.92], [-0.36, 2.15, 31.46], [-2.54, 4.07, 31.29], [-14.1, -2.54, 50.82], [-11.52, 0.34, 50.67], [-12.55, 1.92, 50.13], [-10.56, -0.85, 49.94], [-11.51, -2.09, 49.18], [-9.71, 0.03, 48.67], [-13.1, 1.5, 48.28], [-13.84, 0.2, 47.47], [-11.94, 2.96, 47.15], [-12.77, -0.79, 46.63], [-10.48, 1.65, 46.58], [-12.88, 1.77, 45.68], [-10.54, -1.27, 45.57], [-11.42, 0.47, 45.14], [-9.49, 3.17, 44.76], [-10.25, 1.93, 43.86], [-13.53, -2.17, 43.57], [-12.06, 0.14, 43.28], [-12.82, -1.1, 42.38], [-10.9, 1.6, 42.0], [-11.77, -2.15, 41.57], [-9.45, 0.27, 41.43], [-11.9, 0.37, 40.64], [-9.57, 2.79, 40.5], [-10.45, -0.96, 40.08], [-13.28, 0.83, 39.69], [-9.29, 0.51, 38.79], [-12.57, 1.89, 38.5], [-11.1, -1.28, 38.21], [-11.86, 2.96, 37.32], [-9.93, 0.18, 36.93], [-10.8, 1.95, 36.48], [-13.2, -2.01, 36.37], [-10.85, -0.96, 35.48], [-13.33, 0.55, 35.44], [-9.39, 3.2, 34.92], [-12.25, -0.44, 34.61], [-12.98, -1.72, 33.77], [-11.63, 0.68, 33.42], [-9.8, 2.75, 32.92], [-10.76, 1.53, 32.16], [-13.54, -2.16, 31.93], [-9.83, 0.32, 31.41], [-11.97, 2.33, 31.28]], "largest_force_eV_per_A": 0.047}, "run_times": ["structure search with the learned potential PET-MAD and D3 (240 atoms): 517 s on 16 vCPUs (AMD EPYC).", "r²SCAN+rVV10 potentials and edges of a bulk crystal in our DFT code, 2 runs (6 to 11 atoms): 6 to 7 s each on 16 vCPUs (AMD EPYC).", "HSE06 band edges of a bulk crystal in our DFT code, 2 runs (6 to 11 atoms): 8 to 10 s each on 16 vCPUs (AMD EPYC).", "r²SCAN+rVV10 relaxation of a slab in our DFT code, 3 runs (108 to 240 atoms): 140 to 981 s each on 16 vCPUs (AMD EPYC, Intel Xeon).", "r²SCAN+rVV10 single point of a slab in our DFT code, 3 runs (108 to 240 atoms): 43 to 521 s each on 16 vCPUs (AMD EPYC, Intel Xeon)."]}